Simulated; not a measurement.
{"property": "energy of slip along a plane", "host": "ZnTe", "host_structure": "zinc-blende", "slip": "slip by 1/6[1 1 -2] on (1 1 1), in the glide set", "condition": "+2% of biaxial strain", "series": ["The slip by 1/6[1 1 -2] on (1 1 1), in the glide set in zinc-blende ZnTe, by biaxial strain"], "definition": "It's the generalised stacking-fault energy: the excess over the perfect crystal, for each unit of area, as the crystal above a plane slips on that below. Its highest value is the unstable fault energy, and isn't a dislocation's Peierls barrier. On the straight path the atoms and the cell relax only along the normal. No atom relaxes along the vector, and the plane keeps its smallest cell, so a lower route may exist. The strain lies in the fault's plane, and the crystal is free along the normal.", "method": "r²SCAN in our DFT code, with plane waves and PAW, in a leaning periodic cell of 12 atoms with no vacuum, and one slip plane in its 21 Å. The learned potential PET-MAD mapped 99 shifts, up to 0.9 Å to either side of the straight path, in the unstrained neutral crystal. It found no route over 4% lower, and r²SCAN's top fell by under 2% when it was shaken and freed sideways. The plane waves faded out smoothly about a cutoff of 360 eV, with Gaussian smearing of 0.05 eV, and energies are taken to zero width. It was relaxed on 6×6×1 k-points, and its energy is on 11×11×1. Our DFT code's search for lower electronic states ran on each final structure, and included magnetic ones. HSE06, PBEsol and LDA repeated the highest points and the end as single points on r²SCAN's structures, at 300, 300 and 300 eV. The structures were scaled by 0.992 for PBEsol and 0.981 for LDA, which brings the pure host to that functional's own volume. HSE06 took the coarser mesh, and its energies add r²SCAN's change from that to the finer one. As one of a random few per cent, r²SCAN's single points were repeated in VASP 6.6.1, at 520 eV and from our DFT code's moments, on the coarser mesh and with our DFT code's change to the finer one added. There is no spin–orbit coupling, and no vibration or temperature. Neighbours are listed out to 3.23 Å, or to 1.22 times the nearest one's distance if that is more.", "known_errors": "The energy of slip hasn't been checked against measurements. Cells half as long again moved six curves' tops by 0.3% on average. A search on a wider grid, with about four times the points, found no lower unbroken path for any of 20 curves drawn at random. The effect of strain or of carriers hasn't been checked against measurements.", "geometry_r2SCAN": {"vector_in_the_printed_cells_ang": [2.205, 1.273, 0.0], "its_length_ang": 2.546, "gap_between_the_atomic_planes_ang": 0.84}, "straight_path": {"highest_energy_mJ_per_m2": {"r2SCAN": 554, "HSE06": 552, "PBEsol": 602, "LDA": 659, "r2SCAN in VASP": 557}, "agreement": "The methods agree on the sign. They span 107, or 18% of their mean size.", "its_share_of_the_vector": 0.5, "steepest_slope_r2SCAN_GPa": 7.32, "curve_r2SCAN": {"share_of_the_vector": [0.1, 0.2, 0.3, 0.4, 0.5, 0.6, 0.7, 0.8, 0.9, 1.0], "energy_mJ_per_m2": [99.2, 281, 433, 524, 554, 528, 443, 297, 124, 31.0], "restoring_stress_GPa": [6.55, 6.98, 4.81, 2.35, 0.08, -2.17, -4.57, -6.67, -6.27, 0.0], "expansion_along_the_normal_ang": [0.05, 0.15, 0.23, 0.29, 0.31, 0.3, 0.24, 0.18, 0.09, 0.04], "gap_on_the_mesh_eV": [1.94, 1.66, 1.44, 1.31, 1.26, 1.31, 1.43, 1.65, 1.87, 1.86], "shortest_distance_across_the_plane_ang": ["Te–Zn 2.59", "Te–Zn 2.55", "Te–Zn 2.53", "Te–Zn 2.52", "Te–Zn 2.52", "Te–Zn 2.52", "Te–Zn 2.53", "Te–Zn 2.55", "Te–Zn 2.59", "Te–Zn 2.69"]}, "at_the_highest_point_r2SCAN": {"on_the_coarser_mesh_mJ_per_m2": 553, "nearest_inequivalent_atoms": [{"element": "Te", "height_ang": -4.08, "neighbours_ang": "1 Zn at 2.640, 3 Zn at 2.681", "bader_charge_e": -0.6}, {"element": "Zn", "height_ang": -3.24, "neighbours_ang": "1 Te at 2.630, 3 Te at 2.681", "bader_charge_e": 0.63}, {"element": "Te", "height_ang": -0.61, "neighbours_ang": "2 Zn at 2.520, 1 Zn at 2.630", "bader_charge_e": -0.65}, {"element": "Zn", "height_ang": 0.61, "neighbours_ang": "2 Te at 2.520, 1 Te at 2.606", "bader_charge_e": 0.61}, {"element": "Te", "height_ang": 3.22, "neighbours_ang": "1 Zn at 2.606, 3 Zn at 2.683", "bader_charge_e": -0.61}, {"element": "Zn", "height_ang": 4.06, "neighbours_ang": "1 Te at 2.640, 3 Te at 2.683", "bader_charge_e": 0.62}], "cell_ang": [[4.41, 0.0, 0.0], [2.205, 3.819, 0.0], [1.102, 0.637, 21.252]], "atoms_ang": ["Zn 2.205 1.273 0.313", "Te 2.205 1.273 2.953", "Zn 4.410 2.546 3.804", "Te 4.410 2.546 6.444", "Zn 6.615 3.819 7.283", "Te 6.615 3.819 9.913", "Zn 3.307 1.910 11.133", "Te 3.307 1.910 13.739", "Zn 5.512 3.183 14.585", "Te 5.512 3.183 17.225", "Zn 1.102 0.637 18.076", "Te 1.102 0.637 20.715"]}}, "energy_at_the_straight_path's_end_mJ_per_m2": {"r2SCAN": 31.0, "HSE06": 25.1, "PBEsol": 30.8, "LDA": 34.7, "r2SCAN in VASP": 31.7}, "perfect_crystal_r2SCAN": {"space_group": "F-43m (216)", "unstrained_cell_to_which_the_indices_refer": {"a_ang": 6.114, "b_ang": 6.114, "c_ang": 6.114, "alpha": 90.0, "beta": 90.0, "gamma": 90.0}, "bulk_modulus_at_fixed_shape_and_sites_GPa": 50, "unstrained_gap_eV": 1.8, "stress_xx_yy_zz_GPa_tension_positive": [2.0, 2.0, 0.0], "atoms": [{"element": "Zn", "neighbours_ang": "1 Te at 2.651, 3 Te at 2.681", "bader_charge_e": 0.62}, {"element": "Te", "neighbours_ang": "1 Zn at 2.651, 3 Zn at 2.681", "bader_charge_e": -0.62}]}, "run_times": ["r²SCAN relaxation of the perfect crystal, in our DFT code (2 atoms): 9 s on 8 vCPUs (AMD EPYC).", "a search of paths of slip on the learned potential PET-MAD (8 atoms): 20 s on 16 vCPUs (AMD EPYC).", "r²SCAN single points of the perfect crystal, in our DFT code (12 atoms): 38 s on 8 vCPUs (Intel Xeon).", "r²SCAN relaxations and single points along a slip, in our DFT code, 2 runs (12 atoms): 32 to 216 s each on 16 vCPUs (AMD EPYC).", "HSE06 single points on r²SCAN's structures, in our DFT code (12 atoms): 288 s on 16 vCPUs (Intel Xeon).", "PBEsol search for the perfect crystal's volume, in our DFT code (2 atoms): 5 s on 8 vCPUs (AMD EPYC).", "PBEsol single points on r²SCAN's structures, in our DFT code (12 atoms): 18 s on 16 vCPUs (AMD EPYC).", "LDA search for the perfect crystal's volume, in our DFT code (2 atoms): 3 s on 8 vCPUs (AMD EPYC).", "LDA single points on r²SCAN's structures, in our DFT code (12 atoms): 26 s on 16 vCPUs (AMD EPYC)."]}